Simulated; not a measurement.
{"reaction": "HfHCl3 + AlH3 → HfH2Cl2 + AlH2Cl", "what": "Exchange of ligands in the gas: Cl on Hf changes places with H on the Al of AlH3.", "about": "One reaction of two uncharged molecules in the gas. The first is a precursor for atomic layer or chemical vapour deposition, a fragment of one or the product of its earlier exchanges, and the other a co-reactant, etchant, by-product or radical that it may meet. Such reactions run where doses overlap, and are only analogues of those on a surface. The reaction was listed by rule, so the same pair may react faster in another way, and its molecules may never have been made. Each is taken as a monomer, though some, such as BH3 and many of Al's, dimerise. Formulas show which atoms are joined, and no multiple bonds.", "method": {"program": "PySCF 2.15.1, in Gaussian basis sets with density fitting. Elements beyond Kr have scalar-relativistic core potentials, and lighter ones no relativity.", "search": "The learned potential OrbMol-v2 searched each molecule's shapes, conformers and spins. It sought the path from random guesses with the bonds half made, and by drawing the free molecules together, and followed each saddle down on both sides. Isomers of one complex are taken to interconvert freely.", "structures": "The lowest few forms of each molecule and the lowest path's saddles were relaxed in ωB97X-D3(BJ), in def2-TZVP with def2-SVP on C and H. So were that path's intermediates, and the reactants' complex and the deepest one where the potential binds them by over 34 kJ/mol, in one whole spin. That functional also gave the harmonic vibrations (by finite differences), the dipoles, the Mayer bond orders and the Hirshfeld charges, whose free atoms are spherical, spin-restricted Hartree–Fock ones.", "energies": "Single points on those structures in def2-TZVPD, with no counterpoise correction. ωB97M-V is the main method, and each molecule has the spin that is lowest in it. Open shells are unrestricted, and so is a singlet saddle, pair's complex or molecule with a partly filled d shell, where ωB97X-D3(BJ) finds that lower. Those states were tested for stability only in that functional, from which the others start. The d⁰ molecules of Cr, Ru and Os were tested too, unless a doubt says otherwise, but are taken as open shells only where all four functionals prefer that by 8 kJ/mol or more, since exact exchange favours it. Other singlet molecules are restricted and untested. r²SCAN has no exact exchange, and usually puts barriers too low. Spin–orbit coupling is left out, but for the levels of free O, OH and halogen atoms, which are from separate first-order PBE0 runs in our DFT code.", "CCSD(T)": "On restricted Hartree–Fock orbitals with a frozen core, in def2-TZVPP, plus MP2's change on going to def2-QZVPP. It isn't extrapolated to a complete basis. Transition metals' outer s and p shells, and the d shells of Ga to Br and In to I, are correlated in these valence bases with no counterpoise correction, which overbinds their saddles and complexes (by up to 26 kJ/mol, or 39%, in a few tests in MP2).", "thermal_terms": "Ideal gases at 1 bar, of rigid rotors with unscaled harmonic vibrations, each in one conformer. The entropy of modes under about 100 cm⁻¹ is damped by Grimme's formula. All the methods share these terms.", "rates": "Transition-state theory from the free reactants over each saddle, with Eckart's tunnelling. That is in series with their meeting, as hard spheres 5 Å across, and with the products' parting, by detailed balance with such a meeting (or for a single product, with its falling apart at kT/h). They're forward rates, in the limit of high pressure, with any complex in a steady state. An error of 10 kJ/mol changes one eightfold at 300 °C. The shared entropies' error can be tenfold too, and isn't in the spread."}, "known_errors": ["Against measurements on small molecules, ωB97M-V missed three of our five marks. Its reaction enthalpies are off by 7 kJ/mol on average (8%) in 27 cases with no transition metal, which passed, and by 20 (24%) in 14 with one, which missed. Its 16 rates of abstraction are off threefold on average, which passed. Its 12 other rates are off twentyfold, and their changes between like cases by 106%, which missed. The worst are its only two of transition metals: Ti(NMe2)4 with NH3 is ten million times too slow, for no known reason, and Fe(CO)4 with H2, which changes spin, 20,000 times too fast. Its 20 activation energies are off by 7 kJ/mol (42%), which missed. In that order CCSD(T), which lacks that Ti case, is off by 6%, 16%, elevenfold, eightfold and 21%. Four more cases have no calculated rate. Nearly all the rates are of silanes and germanes, and none is of Mo, W, Ru, Rh or Ir, nor of an exchange between centres, a silylation, an addition to an oxo or a transfer of O.", "In 47 random cases with a rate, most of them small, a separate search from other random starts gave one over ten times higher in 1 (2%), by 300,000 times, and over ten times lower in 2.", "DFT refines only the potential's lowest saddle for a stage, unless that fails. "], "molecules": {"HfHCl3": {"spin": "singlet", "reacting_bonds": ["Hf–Cl 2.32 Å, order 1.16"], "charges_e": ["Hf +0.66"], "dipole_D": 0.1, "symmetry_number": 3}, "AlH3": {"spin": "singlet", "reacting_bonds": ["Al–H 1.59 Å, order 0.95"], "charges_e": ["Al +0.49"], "dipole_D": 0.0, "symmetry_number": 6}, "HfH2Cl2": {"spin": "singlet", "reacting_bonds": ["Hf–H 1.84 Å, order 0.97"], "charges_e": ["Hf +0.69"], "dipole_D": 0.22, "symmetry_number": 2}, "AlH2Cl": {"spin": "singlet", "reacting_bonds": ["Al–Cl 2.10 Å, order 1.18"], "charges_e": ["Al +0.52"], "dipole_D": 1.3, "symmetry_number": 2}}, "reaction_enthalpy_at_298_K_kJ_mol": {"ωB97M-V": 44.9, "PW6B95-D3(BJ)": 48.9, "PBE0-D3(BJ)": 48.9, "r²SCAN-D4": 50.2, "CCSD(T)": 49.9, "range": "5.3 kJ/mol, 11% of their mean size", "signs": "agree"}, "of_which_zero_point_kJ_mol": 1.7, "reaction_entropy_at_298_K_J_mol_K": 18.5, "ωB97M-V_reaction_free_energy_at_1_bar_kJ_mol": {"100 °C": 37.7, "200 °C": 35.3, "300 °C": 32.8, "400 °C": 30.3}, "paths": [{"whole_spin": "singlet", "tries": 64, "path": "The lowest found. A lower one may exist.", "stages": [{"no_barrier": "On the potential the free reactants can fall together into the products' complex with no barrier. ωB97X-D3(BJ) single points at 20 places on that approach, from +0 to -126 kJ/mol over those molecules in their lowest spins, show none over 4 kJ/mol, though one between two of them wouldn't show, and that functional and basis tend to bind more than ωB97M-V does."}], "lowest_complexes_found": [{"what": "the reactants' complex", "enthalpy_over_the_free_reactants_at_298_K_kJ_mol": {"ωB97M-V": -146.9, "PW6B95-D3(BJ)": -162.4, "PBE0-D3(BJ)": -161.5, "r²SCAN-D4": -161.6, "range": "15.5 kJ/mol, 10% of their mean size", "signs": "agree"}, "entropy_at_298_K_J_mol_K": -159.3, "parting": ["Hf–Cl 2.33 Å, order 1.15", "Al–H 1.66 Å, order 0.59"], "forming": ["Hf–H 2.10 Å, order 0.35", "Al–Cl 4.10 Å, order 0.00"], "other_bonds_between_the_two": ["Hf–Al 2.64 Å, order 0.57", "Hf–H 2.10 Å, order 0.35", "H–Al 1.66 Å, order 0.59"], "charge_on_the_first_reactants_atoms_e": -0.13}]}], "rates": {"no_saddle": "The methods enter only by the reaction's free energy, so their agreement says nothing of the rate's error.", "°C": [100, 200, 300, 400], "log10_rate_constant_cm3_per_molecule_and_s": {"ωB97M-V": [-14.8, -13.4, -12.4, -11.7], "PW6B95-D3(BJ)": [-15.3, -13.8, -12.8, -12.0], "PBE0-D3(BJ)": [-15.3, -13.8, -12.8, -12.0], "r²SCAN-D4": [-15.5, -13.9, -12.9, -12.1], "CCSD(T)": [-15.5, -13.9, -12.9, -12.1], "range": [0.7, 0.5, 0.5, 0.4]}, "ωB97M-V_log10_chance_per_collision": [-5.4, -4.0, -3.1, -2.5], "ωB97M-V_limited_at_300_°C_by": "the products' parting, so this is only a ceiling, and the need to line up can make the real rate far lower"}, "doubts": ["Some of these results are doubtful; see the notes after them."], "notes_on_the_results": {"doubts": ["At 100 °C and 1 bar a complex's free energy in ωB97M-V is 87 kJ/mol under both the free reactants' and the products'. So once collisions have cooled it the pair can be held there, and the products may come far more slowly than this rate, which counts only free reactants."]}, "run_times": ["search over shapes, conformers and spins, with the learned potential OrbMol-v2, 4 runs (4 to 5 atoms): 13 to 20 s each on 4 vCPUs (AMD EPYC, Intel Xeon).", "ωB97X-D3(BJ) relaxations and vibrations, and single points in four functionals, in PySCF (5 atoms): 129 s on 8 vCPUs (AMD EPYC).", "ωB97X-D3(BJ) relaxations and vibrations, and single points in four functionals, in PySCF, 3 runs (4 to 5 atoms): 15 to 98 s each on 4 vCPUs (AMD EPYC).", "search for a reaction's path, with the learned potential OrbMol-v2 (9 atoms): 171 s on 16 vCPUs (AMD EPYC).", "ωB97X-D3(BJ) single points along a path, in PySCF (9 atoms): 229 s on 8 vCPUs (AMD EPYC).", "ωB97X-D3(BJ) relaxation of a complex, its vibrations, and single points in four functionals, in PySCF (9 atoms): 232 s on 8 vCPUs (AMD EPYC).", "CCSD(T) in a triple-zeta basis, and MP2 in that and a quadruple-zeta one, in PySCF (5 atoms): 132 s on 8 vCPUs (AMD EPYC).", "CCSD(T) in a triple-zeta basis, and MP2 in that and a quadruple-zeta one, in PySCF, 3 runs (4 to 5 atoms): 7 to 170 s each on 4 vCPUs (AMD EPYC, Intel Xeon)."]}